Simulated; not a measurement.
{"series": "Wet etching by H₃O⁺ (hydrolysis), with 4 further water molecules: Si–OSi(OH)₃, with OH or F on the centre", "what_changes": "the number of F groups on the centre", "about": "These values are gathered from the members' own records, and the series may have further members that aren't given here. A pair of members is compared in the methods that have both. The methods disagree on it if two put it in opposite orders, each by more than any stated margin, and it's otherwise too close to tell if one is within that margin. Signs are counted likewise. A percentage is null where the mean size is within the margin. Agreement between methods doesn't show that they're right.", "quantities": [{"quantity": "the free-energy barrier at 25 °C, in kJ/mol, as the largest rise from the separate reactants, their complex or an intermediate", "methods_and_checks": ["Each cluster is a free molecule, whose name gives the bond that breaks after a dash, or as atoms 1 and 2 of its SMILES, and one step's rate isn't a film's etch rate. The functionals' values are def2-TZVPD single points by PySCF 2.15.1, in SMD water unless another continuum is named, on B3LYP-D4's structures, which a learned potential proposed, and with B3LYP-D4's vibrations. Any CCSD(T) is Psi4 1.11's DLPNO, with MP2's correction to the basis limit and ωB97M-V's solvation. The separate reactants are the cluster alone, and the etchant with its waters, each at 1 mol/L but for water, which is pure. Every method's barrier is along the path whose top is the lowest found by ωB97M-V, though it may start from a minimum beside that path, and every method's highest free energy is on that same path, which needn't be the lowest by the other methods. These calculations missed their check against measurements. ωB97M-V's barriers are 13 kJ/mol (17%) off on average for molecules in water, and order 49 of 53 clearly different pairs rightly, but its differences are about as far off as the measured ones are large. Against films' etch rates it's 27 kJ/mol (30%) off for Si, Ge and their compounds, and 44 (54%) too low for metals' oxides. It orders only 24 of 35 clear pairs of films rightly, and wrongly makes nitride faster than silica in dilute HF, and Ge slower than Si in H₂O₂.", "H₃O⁺ has to stay beside the bond, and one of its own few waters attacks, so its barrier is probably higher than in a bath. ", "Water's own path also runs in such a bath, so a barrier above water's doesn't mean that this etchant slows the step."], "members": [{"member": "Si(OH)₃–OSi(OH)₃", "note": "Associative. Its record lists a doubt.", "PBE0-D3(BJ)": 82.0, "r²SCAN-D4": 76.9, "LC-ωPBE-D3(BJ)": 85.5, "ωB97M-V in C-PCM": 81.6}, {"member": "Si(OH)₂F–OSi(OH)₃", "note": "Associative. Its record lists a doubt.", "PBE0-D3(BJ)": 63.7, "r²SCAN-D4": 60.2, "LC-ωPBE-D3(BJ)": 67.7, "ωB97M-V in C-PCM": 76.1}, {"member": "SiF₃–OSi(OH)₃", "note": "Associative.", "PBE0-D3(BJ)": 49.4, "r²SCAN-D4": 45.1, "LC-ωPBE-D3(BJ)": 50.7, "ωB97M-V in C-PCM": 67.9}]}, {"quantity": "the path's highest free energy above the separate reactants at 25 °C, in kJ/mol", "methods_and_checks": ["Each cluster is a free molecule, whose name gives the bond that breaks after a dash, or as atoms 1 and 2 of its SMILES, and one step's rate isn't a film's etch rate. The functionals' values are def2-TZVPD single points by PySCF 2.15.1, in SMD water unless another continuum is named, on B3LYP-D4's structures, which a learned potential proposed, and with B3LYP-D4's vibrations. Any CCSD(T) is Psi4 1.11's DLPNO, with MP2's correction to the basis limit and ωB97M-V's solvation. The separate reactants are the cluster alone, and the etchant with its waters, each at 1 mol/L but for water, which is pure. Every method's barrier is along the path whose top is the lowest found by ωB97M-V, though it may start from a minimum beside that path, and every method's highest free energy is on that same path, which needn't be the lowest by the other methods. These calculations missed their check against measurements. ωB97M-V's barriers are 13 kJ/mol (17%) off on average for molecules in water, and order 49 of 53 clearly different pairs rightly, but its differences are about as far off as the measured ones are large. Against films' etch rates it's 27 kJ/mol (30%) off for Si, Ge and their compounds, and 44 (54%) too low for metals' oxides. It orders only 24 of 35 clear pairs of films rightly, and wrongly makes nitride faster than silica in dilute HF, and Ge slower than Si in H₂O₂.", "H₃O⁺ has to stay beside the bond, and one of its own few waters attacks, so its barrier is probably higher than in a bath. ", "Water's own path also runs in such a bath, so a barrier above water's doesn't mean that this etchant slows the step."], "members": [{"member": "Si(OH)₃–OSi(OH)₃", "PBE0-D3(BJ)": 82.0, "r²SCAN-D4": 76.9, "LC-ωPBE-D3(BJ)": 85.5, "ωB97M-V in C-PCM": 81.6}, {"member": "Si(OH)₂F–OSi(OH)₃", "PBE0-D3(BJ)": 63.7, "r²SCAN-D4": 60.2, "LC-ωPBE-D3(BJ)": 67.7, "ωB97M-V in C-PCM": 76.1}, {"member": "SiF₃–OSi(OH)₃", "PBE0-D3(BJ)": 49.4, "r²SCAN-D4": 45.1, "LC-ωPBE-D3(BJ)": 50.7, "ωB97M-V in C-PCM": 67.9}]}]}